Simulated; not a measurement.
{"material": "F-43m ZnTe(110) on F-43m GaSb(110)", "family": "junctions of semiconductors and insulators", "design": {"substrate": "GaSb", "film": "ZnTe", "fit": 1}, "method": "One abrupt interface between two stoichiometric slabs in vacuum, at 0 K, with the film strained to the substrate. Indices are on the axes of each space group's standard setting. Each crystal was relaxed beforehand in r²SCAN+rVV10 in VASP. The learned potential PET-MAD ranked its faces and endings, and with D3 chose the arrangement, and but for magnetic metals and some other magnets set the film's thinning and inner displacements and each slab's far face, which DFT holds as they are. r²SCAN+rVV10 in our DFT code (PAW, 480 eV, dipole correction) relaxed up to 6 Å on each side of the interface, and the same atoms of each slab alone, for up to three pairs of endings. The values are those of the pair with the highest work of separation less the cost of its two cuts, which is the potential's less what the bare slabs gain in DFT. Band edges are those of the unstrained bulk crystals in HSE06, plus any spin–orbit shift from r²SCAN in VASP, lined up by the atoms' potentials in each slab's middle, and followed to the interface along any field there.", "check_against_measurements": {"summary": "The valence offsets were compared with published measurements on 103 pairs, whatever face was measured, and the conduction offsets on 40, many of them derived from measured gaps. They were 0.91 and 0.93 eV off (root mean square). Half of the valence offsets were within 0.38 eV, but 19 missed by over 1 eV, and the worst by 3.9 eV. Sorted afterwards, those with a face that is said to be made neutral by a partly filled plane, or with a warning of a field, did no better than predicting no change, and those with a gap of over 6 eV were about 1.2 eV off. The work and the dipole are unchecked. About a fifth of the library was added after this comparison: most of its magnets, ordered alloys and semimetals, every crystal of over 24 atoms, and those with Pr, Nd or a noble gas.", "properties": {"valence offset": {"bar": "missed, with a mean error in a change of 0.92 eV, against a bar of 0.35 and 1.76 for predicting no change", "least_change_taken_as_resolved": "0.95 eV"}, "conduction offset": {"bar": "missed, with a mean error in a change of 0.70 eV, against a bar of 0.35 and 1.42 for predicting no change", "least_change_taken_as_resolved": "0.95 eV"}}}, "known_limit": "Our DFT code often warns that a k-mesh, which is shifted off Γ, lacks the crystal's symmetry. For 107 bulk crystals with that warning, the HSE06 gaps were within 0.1 eV of VASP's. Its effect on the slabs is untested.", "warnings": ["Nothing tests how far the two crystals would react in time, or whether this interface could be grown. Other faces, endings or oxygen contents can give very different values."], "substrate": {"formula": "GaSb", "space_group": "F-43m", "lattice_lengths_A": [6.11, 6.11, 6.11], "face": "(110)", "cells_in_the_ending": 1, "outer_planes_before_relaxing": "GaSb, GaSb at 2.2 Å", "on_the_relaxed_bare_face": "each element's outermost atom lies at a depth of 0.0 Å for Sb and 0.8 Å for Ga", "hse06_gap_eV": 0.61, "r2scan_rvv10_gap_without_spin_orbit_coupling_eV": 0.49, "spin_orbit_coupling_included": true, "bare_ionisation_energy_eV": 4.57, "bare_electron_affinity_eV": 3.95}, "film": {"formula": "ZnTe", "space_group": "F-43m", "lattice_lengths_A": [6.085, 6.085, 6.085], "face": "(110)", "cells_in_the_ending": 1, "outer_planes_before_relaxing": "ZnTe, ZnTe at 2.2 Å", "on_the_relaxed_bare_face": "each element's outermost atom lies at a depth of 0.0 Å for Te and 0.7 Å for Zn", "note": "The lattice lengths are the unstrained crystal's, and the bare levels the strained film's.", "hse06_gap_eV": 2.03, "r2scan_rvv10_gap_without_spin_orbit_coupling_eV": 1.83, "spin_orbit_coupling_included": true, "bare_ionisation_energy_eV": 5.37, "bare_electron_affinity_eV": 3.34}, "fit": "1 cell of ZnTe(110) on 1 of GaSb(110), with [1-10] along [1-10], in 26.4 Å² and 40 atoms; the film is strained by +0.4% and +0.4% in the plane and −0.2% along its normal", "values": {"valence_offset_eV": -0.77, "conduction_offset_eV": 0.65, "work_of_separation_J_per_m2": 1.07, "shortest_distance_across_A": 2.6, "interface_dipole_eV": 0.03, "alignment": "straddling (type I), with the lower conduction edge in GaSb and the higher valence edge in GaSb"}, "standard_errors": {}, "definitions": {"valence_offset_eV": "The film's valence edge less the substrate's.", "conduction_offset_eV": "The film's conduction edge less the substrate's.", "work_of_separation_J_per_m2": "The energy to part the interface into two relaxed slabs, with the film still strained.", "shortest_distance_across_A": "The shortest distance between an atom of the substrate and one of the film.", "interface_dipole_eV": "How far joining raises the film's levels against the substrate's, from where a common vacuum level puts them."}, "search": ["the learned potential PET-MAD, with D3's dispersion, relaxed 32 placings, and has a work of separation of 1.11 J/m² for this one", "GaSb ends, before relaxing and in one cell of its face, in GaSb, GaSb at 2.2 Å", "ZnTe ends, before relaxing and in one cell of its face, in ZnTe, ZnTe at 2.2 Å"], "other_endings": [], "bonding": "shortest distance across 2.60 Å (Zn–Sb, the film's atom first); contacts within 1.17 times their covalent radii and 0.7 Å of both atoms' shortest: Zn–Sb 3.8 per nm² at 2.60 Å, Te–Ga 3.8 per nm² at 2.69 Å", "structure": {"cell_A": [[4.32, 0.0, 0.0], [0.0, 6.11, 0.0], [0.0, 0.0, 56.0]], "symbols": "Ga Sb Ga Sb Ga Sb Ga Sb Ga Sb Ga Sb Ga Sb Ga Sb Ga Sb Ga Sb Ga Sb Zn Te Zn Te Zn Te Zn Te Zn Te Zn Te Zn Te Zn Te Zn Te", "substrate_atoms": 22, "positions_from_the_learned_potential_A": [[4.31, 0.46, 8.1], [2.15, 1.74, 7.32], [2.16, 3.03, 9.66], [0.0, 4.57, 9.79], [0.0, 0.01, 11.93], [2.16, 1.55, 11.89], [2.16, 3.05, 14.07], [0.0, 4.58, 14.07], [0.0, 0.0, 16.23], [2.16, 1.53, 16.23], [2.16, 3.05, 18.39], [0.0, 4.58, 18.39], [0.0, 0.0, 20.56], [2.16, 1.53, 20.56], [2.16, 3.05, 22.72], [0.0, 4.58, 22.72], [0.0, 6.11, 24.88], [2.16, 1.52, 24.87], [2.16, 3.04, 27.04], [4.32, 4.57, 27.03], [4.32, 0.06, 29.13], [2.16, 1.57, 29.22], [2.17, 3.64, 47.96], [0.01, 4.85, 48.68], [0.01, 0.11, 46.43], [2.17, 1.64, 46.33], [2.17, 3.19, 44.19], [0.01, 4.71, 44.23], [0.02, 0.12, 42.07], [2.17, 1.64, 42.07], [2.18, 3.18, 39.92], [0.01, 4.7, 39.92], [0.02, 0.12, 37.77], [2.17, 1.64, 37.77], [2.17, 3.18, 35.65], [0.01, 4.7, 35.63], [0.01, 0.13, 33.5], [2.17, 1.65, 33.5], [2.16, 3.11, 31.31], [0.0, 4.67, 31.36]], "relaxed_positions_A": [[4.31, 0.46, 8.1], [2.15, 1.74, 7.32], [2.16, 3.03, 9.66], [0.0, 4.57, 9.79], [0.0, 0.01, 11.93], [2.16, 1.55, 11.89], [2.16, 3.05, 14.07], [0.0, 4.58, 14.07], [0.0, 0.0, 16.23], [2.16, 1.53, 16.23], [2.16, 3.05, 18.39], [0.0, 4.58, 18.39], [0.0, 0.0, 20.56], [2.16, 1.53, 20.56], [2.16, 3.05, 22.72], [0.0, 4.58, 22.72], [0.0, 6.11, 24.88], [2.16, 1.52, 24.87], [2.16, 3.03, 27.03], [4.32, 4.56, 27.03], [4.32, 0.06, 29.12], [2.16, 1.57, 29.22], [2.16, 3.64, 47.96], [0.0, 4.85, 48.69], [0.01, 0.11, 46.44], [2.17, 1.64, 46.34], [2.17, 3.19, 44.2], [0.01, 4.71, 44.24], [0.01, 0.12, 42.08], [2.17, 1.64, 42.08], [2.17, 3.18, 39.93], [0.01, 4.7, 39.93], [0.01, 0.12, 37.78], [2.17, 1.64, 37.78], [2.17, 3.18, 35.64], [0.01, 4.7, 35.64], [0.01, 0.14, 33.5], [2.17, 1.65, 33.5], [2.16, 3.13, 31.3], [0.0, 4.68, 31.36]], "largest_force_eV_per_A": 0.012}, "run_times": ["structure search with the learned potential PET-MAD and D3 (40 atoms): 88 s on 16 vCPUs (AMD EPYC).", "r²SCAN+rVV10 potentials and edges of a bulk crystal in our DFT code, 2 runs (2 atoms): 4 s each on 16 vCPUs (AMD EPYC).", "HSE06 band edges of a bulk crystal in our DFT code, 2 runs (2 atoms): 8 to 26 s each on 16 vCPUs (AMD EPYC, Intel Xeon).", "r²SCAN+rVV10 relaxation of a slab in our DFT code, 3 runs (18 to 40 atoms): 27 to 56 s each on 16 vCPUs (AMD EPYC, Intel Xeon).", "r²SCAN+rVV10 single point of a slab in our DFT code, 3 runs (18 to 40 atoms): 14 to 40 s each on 16 vCPUs (AMD EPYC)."]}